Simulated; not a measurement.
{"reaction": "Rh(acac)(CO) + SiH2Cl2 → Rh(SiH2Cl)(acac)Cl(CO)", "what": "Oxidative addition in the gas: the metal inserts into the Si–Cl bond of SiH2Cl2.", "abbreviations": {"acac": "acetylacetonate, C5H7O2"}, "about": "One reaction of two uncharged molecules in the gas. The first is a precursor for atomic layer or chemical vapour deposition, a fragment of one or the product of its earlier exchanges, and the other a co-reactant, etchant, by-product or radical that it may meet. Such reactions run where doses overlap, and are only analogues of those on a surface. The reaction was listed by rule, so the same pair may react faster in another way, and its molecules may never have been made. Each is taken as a monomer, though some, such as BH3 and many of Al's, dimerise. Formulas show which atoms are joined, and no multiple bonds.", "method": {"program": "PySCF 2.15.1, in Gaussian basis sets with density fitting. Elements beyond Kr have scalar-relativistic core potentials, and lighter ones no relativity.", "search": "The learned potential OrbMol-v2 searched each molecule's shapes, conformers and spins. It sought the path from random guesses with the bonds half made, and by drawing the free molecules together, and followed each saddle down on both sides. Isomers of one complex are taken to interconvert freely.", "structures": "The lowest few forms of each molecule and the lowest path's saddles were relaxed in ωB97X-D3(BJ), in def2-TZVP with def2-SVP on C and H. So were that path's intermediates, and the reactants' complex and the deepest one where the potential binds them by over 34 kJ/mol, in one whole spin. That functional also gave the harmonic vibrations (by finite differences), the dipoles, the Mayer bond orders and the Hirshfeld charges, whose free atoms are spherical, spin-restricted Hartree–Fock ones.", "energies": "Single points on those structures in def2-TZVPD, with no counterpoise correction. ωB97M-V is the main method, and each molecule has the spin that is lowest in it. Open shells are unrestricted, and so is a singlet saddle, pair's complex or molecule with a partly filled d shell, where ωB97X-D3(BJ) finds that lower. Those states were tested for stability only in that functional, from which the others start. The d⁰ molecules of Cr, Ru and Os were tested too, unless a doubt says otherwise, but are taken as open shells only where all four functionals prefer that by 8 kJ/mol or more, since exact exchange favours it. Other singlet molecules are restricted and untested. r²SCAN has no exact exchange, and usually puts barriers too low. Spin–orbit coupling is left out, but for the levels of free O, OH and halogen atoms, which are from separate first-order PBE0 runs in our DFT code.", "thermal_terms": "Ideal gases at 1 bar, of rigid rotors with unscaled harmonic vibrations, each in one conformer. The entropy of modes under about 100 cm⁻¹ is damped by Grimme's formula. All the methods share these terms.", "rates": "Transition-state theory from the free reactants over each saddle, with Eckart's tunnelling. That is in series with their meeting, as hard spheres 5 Å across, and with the products' parting, by detailed balance with such a meeting (or for a single product, with its falling apart at kT/h). They're forward rates, in the limit of high pressure, with any complex in a steady state. An error of 10 kJ/mol changes one eightfold at 300 °C. The shared entropies' error can be tenfold too, and isn't in the spread."}, "known_errors": ["Against measurements on small molecules, ωB97M-V missed three of our five marks. Its reaction enthalpies are off by 7 kJ/mol on average (8%) in 27 cases with no transition metal, which passed, and by 20 (24%) in 14 with one, which missed. Its 16 rates of abstraction are off threefold on average, which passed. Its 12 other rates are off twentyfold, and their changes between like cases by 106%, which missed. The worst are its only two of transition metals: Ti(NMe2)4 with NH3 is ten million times too slow, for no known reason, and Fe(CO)4 with H2, which changes spin, 20,000 times too fast. Its 20 activation energies are off by 7 kJ/mol (42%), which missed. In that order CCSD(T), which lacks that Ti case, is off by 6%, 16%, elevenfold, eightfold and 21%. Four more cases have no calculated rate. Nearly all the rates are of silanes and germanes, and none is of Mo, W, Ru, Rh or Ir, nor of an exchange between centres, a silylation, an addition to an oxo or a transfer of O.", "In 47 random cases with a rate, most of them small, a separate search from other random starts gave one over ten times higher in 1 (2%), by 300,000 times, and over ten times lower in 2.", "DFT refines only the potential's lowest saddle for a stage, unless that fails. "], "molecules": {"Rh(acac)(CO)": {"spin": "singlet", "other_spins_over_it_kJ_mol": {"triplet": {"ωB97M-V": 34.5, "PW6B95-D3(BJ)": 41.9, "PBE0-D3(BJ)": 36.0, "r²SCAN-D4": 41.9}}, "charges_e": ["Rh +0.26"], "dipole_D": 2.96, "symmetry_number": 1}, "SiH2Cl2": {"spin": "singlet", "reacting_bonds": ["Si–Cl 2.04 Å, order 1.18"], "charges_e": ["Si +0.35"], "dipole_D": 1.23, "symmetry_number": 2}, "Rh(SiH2Cl)(acac)Cl(CO)": {"spin": "singlet", "reacting_bonds": ["Rh–Si 2.28 Å, order 0.93", "Rh–Cl 2.31 Å, order 0.86"], "charges_e": ["Rh +0.34"], "dipole_D": 4.32, "symmetry_number": 1}}, "the_parted_bond_in_the_product": "Si–Cl 2.64 Å, order 0.28", "reaction_enthalpy_at_298_K_kJ_mol": {"ωB97M-V": -115.9, "PW6B95-D3(BJ)": -116.7, "PBE0-D3(BJ)": -123.3, "r²SCAN-D4": -138.0, "range": "22.1 kJ/mol, 18% of their mean size", "signs": "agree"}, "of_which_zero_point_kJ_mol": 4.5, "reaction_entropy_at_298_K_J_mol_K": -176.4, "ωB97M-V_reaction_free_energy_at_1_bar_kJ_mol": {"100 °C": -49.2, "200 °C": -30.6, "300 °C": -12.1, "400 °C": 6.4}, "paths": [{"whole_spin": "singlet", "tries": 96, "path": "The lowest found. A lower one may exist.", "stages": [{"no_barrier": "On the potential the free reactants can fall together into an intermediate with both the old and the new bonds with no barrier. ωB97X-D3(BJ) single points at 19 places on that approach, from +3 to -110 kJ/mol over those molecules in their lowest spins, show none over 4 kJ/mol, though one between two of them wouldn't show, and that functional and basis tend to bind more than ωB97M-V does."}, {"saddle_between": "an intermediate with both the old and the new bonds and the product, by descents on the potential, whose saddle is like this one", "imaginary_mode_cm-1": "44i", "enthalpy_over_the_free_reactants_at_298_K_kJ_mol": {"ωB97M-V": -84.2, "PW6B95-D3(BJ)": -89.0, "PBE0-D3(BJ)": -94.5, "r²SCAN-D4": -105.5, "range": "21.3 kJ/mol, 23% of their mean size", "signs": "agree"}, "of_which_zero_point_kJ_mol": 3.4, "entropy_at_298_K_J_mol_K": -189.8, "parting": ["Si–Cl 2.20 Å, order 0.78"], "forming": ["Rh–Si 2.46 Å, order 0.61", "Rh–Cl 2.35 Å, order 0.60"], "charge_on_the_first_reactants_atoms_e": 0.11, "structure_Å": "Rh 0.00 0.00 0.00; C 4.14 1.07 -0.18; H 4.94 0.87 -0.90; H 4.44 0.72 0.81; H 3.98 2.16 -0.11; C 2.84 0.41 -0.57; O 1.88 0.64 0.25; C 2.78 -0.38 -1.73; H 3.69 -0.45 -2.32; C 1.66 -1.11 -2.16; C 1.76 -1.97 -3.40; H 1.00 -1.63 -4.12; H 2.76 -1.93 -3.86; H 1.52 -3.01 -3.13; O 0.53 -1.14 -1.58; C -0.53 1.02 1.46; O -0.84 1.66 2.35; Cl -2.21 -0.62 -0.49; Si -1.52 1.21 -1.50; H -0.28 1.52 -2.25; H -2.02 2.31 -0.65; Cl -2.87 1.09 -3.08"}], "lowest_complexes_found": [{"what": "an intermediate with both the old and the new bonds", "enthalpy_over_the_free_reactants_at_298_K_kJ_mol": {"ωB97M-V": -85.9, "PW6B95-D3(BJ)": -90.0, "PBE0-D3(BJ)": -93.8, "r²SCAN-D4": -102.7, "range": "16.8 kJ/mol, 18% of their mean size", "signs": "agree"}, "entropy_at_298_K_J_mol_K": -171.6, "parting": ["Si–Cl 2.12 Å, order 0.90"], "forming": ["Rh–Si 2.62 Å, order 0.43", "Rh–Cl 2.37 Å, order 0.53"], "charge_on_the_first_reactants_atoms_e": 0.03}, {"what": "the reactants' complex", "enthalpy_over_the_free_reactants_at_298_K_kJ_mol": {"ωB97M-V": -85.1, "PW6B95-D3(BJ)": -83.9, "PBE0-D3(BJ)": -85.5, "r²SCAN-D4": -85.1, "range": "1.6 kJ/mol, 2% of their mean size", "signs": "agree"}, "entropy_at_298_K_J_mol_K": -178.2, "parting": ["Si–Cl 2.12 Å, order 0.92"], "forming": ["Rh–Si 3.36 Å, order 0.00", "Rh–Cl 2.35 Å, order 0.49"], "other_bonds_between_the_two": ["O–Si 2.24 Å, order 0.23"], "charge_on_the_first_reactants_atoms_e": 0.01}]}], "rates": {"°C": [100, 200, 300, 400], "log10_rate_constant_cm3_per_molecule_and_s": {"ωB97M-V": [-9.6, -9.5, -9.5, -9.8], "PW6B95-D3(BJ)": [-9.6, -9.5, -9.5, -9.6], "PBE0-D3(BJ)": [-9.6, -9.5, -9.5, -9.5], "r²SCAN-D4": [-9.6, -9.5, -9.5, -9.5], "range": [0.0, 0.0, 0.0, 0.3]}, "ωB97M-V_log10_chance_per_collision": [0.0, 0.0, 0.0, -0.3], "ωB97M-V_limited_at_300_°C_by": "the reactants' meeting, so this is only a ceiling, and the need to line up can make the real rate far lower", "ωB97M-V_tunnelling_factor_at_the_highest_saddle": [1.0, 1.0, 1.0, 1.0]}, "doubts": ["A single product has to lose its energy in collisions, so at a reactor's low pressure the rate can be far lower, or the product may fall apart in another way.", "Some of these results are doubtful; see the notes after them."], "notes_on_the_results": {"doubts": ["Its highest saddle lies below the free reactants in electronic energy, where transition-state theory overstates the rate."]}, "run_times": ["search over shapes, conformers and spins, with the learned potential OrbMol-v2, 3 runs (5 to 22 atoms): 13 to 104 s each on 4 vCPUs (Intel Xeon).", "ωB97X-D3(BJ) relaxations and vibrations, and single points in four functionals, in PySCF (17 atoms): 3,216 s on 8 vCPUs (AMD EPYC).", "ωB97X-D3(BJ) relaxations and vibrations, and single points in four functionals, in PySCF (5 atoms): 66 s on 4 vCPUs (AMD EPYC).", "ωB97X-D3(BJ) relaxations and vibrations, and single points in four functionals, in PySCF (22 atoms): 3,238 s on 16 vCPUs (AMD EPYC).", "search for a reaction's path, with the learned potential OrbMol-v2 (22 atoms): 558 s on 16 vCPUs (AMD EPYC).", "ωB97X-D3(BJ) single points along a path, in PySCF (22 atoms): 1,548 s on 16 vCPUs (AMD EPYC).", "ωB97X-D3(BJ) saddle search and vibrations, and single points in four functionals, in PySCF (22 atoms): 2,247 s on 16 vCPUs (AMD EPYC).", "ωB97X-D3(BJ) relaxation of a complex, its vibrations, and single points in four functionals, in PySCF, 2 runs (22 atoms): 3,372 to 3,652 s each on 16 vCPUs (AMD EPYC, Intel Xeon)."]}